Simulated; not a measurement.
{"reaction": "InF3 + SiH3 → InF2 + SiH3F", "what": "Abstraction in the gas: SiH3 takes F from In.", "about": "One reaction of two uncharged molecules in the gas. The first is a precursor for atomic layer or chemical vapour deposition, a fragment of one or the product of its earlier exchanges, and the other a co-reactant, etchant, by-product or radical that it may meet. Such reactions run where doses overlap, and are only analogues of those on a surface. The reaction was listed by rule, so the same pair may react faster in another way, and its molecules may never have been made. Each is taken as a monomer, though some, such as BH3 and many of Al's, dimerise. Formulas show which atoms are joined, and no multiple bonds.", "method": {"program": "PySCF 2.15.1, in Gaussian basis sets with density fitting. Elements beyond Kr have scalar-relativistic core potentials, and lighter ones no relativity.", "search": "The learned potential OrbMol-v2 searched each molecule's shapes, conformers and spins. It sought the path from random guesses with the bonds half made, and by drawing the free molecules together, and followed each saddle down on both sides. Isomers of one complex are taken to interconvert freely.", "structures": "The lowest few forms of each molecule and the lowest path's saddles were relaxed in ωB97X-D3(BJ), in def2-TZVP with def2-SVP on C and H. So were that path's intermediates, and the reactants' complex and the deepest one where the potential binds them by over 34 kJ/mol, in one whole spin. That functional also gave the harmonic vibrations (by finite differences), the dipoles, the Mayer bond orders and the Hirshfeld charges, whose free atoms are spherical, spin-restricted Hartree–Fock ones.", "energies": "Single points on those structures in def2-TZVPD, with no counterpoise correction. ωB97M-V is the main method, and each molecule has the spin that is lowest in it. Open shells are unrestricted, and so is a singlet saddle, pair's complex or molecule with a partly filled d shell, where ωB97X-D3(BJ) finds that lower. Those states were tested for stability only in that functional, from which the others start. The d⁰ molecules of Cr, Ru and Os were tested too, unless a doubt says otherwise, but are taken as open shells only where all four functionals prefer that by 8 kJ/mol or more, since exact exchange favours it. Other singlet molecules are restricted and untested. r²SCAN has no exact exchange, and usually puts barriers too low. Spin–orbit coupling is left out, but for the levels of free O, OH and halogen atoms, which are from separate first-order PBE0 runs in our DFT code.", "CCSD(T)": "On restricted Hartree–Fock orbitals with a frozen core, in def2-TZVPP, plus MP2's change on going to def2-QZVPP. It isn't extrapolated to a complete basis. Transition metals' outer s and p shells, and the d shells of Ga to Br and In to I, are correlated in these valence bases with no counterpoise correction, which overbinds their saddles and complexes (by up to 26 kJ/mol, or 39%, in a few tests in MP2).", "thermal_terms": "Ideal gases at 1 bar, of rigid rotors with unscaled harmonic vibrations, each in one conformer. The entropy of modes under about 100 cm⁻¹ is damped by Grimme's formula. All the methods share these terms.", "rates": "Transition-state theory from the free reactants over each saddle, with Eckart's tunnelling. That is in series with their meeting, as hard spheres 5 Å across, and with the products' parting, by detailed balance with such a meeting (or for a single product, with its falling apart at kT/h). They're forward rates, in the limit of high pressure, with any complex in a steady state. An error of 10 kJ/mol changes one eightfold at 300 °C. The shared entropies' error can be tenfold too, and isn't in the spread."}, "known_errors": ["Against measurements on small molecules, ωB97M-V missed three of our five marks. Its reaction enthalpies are off by 7 kJ/mol on average (8%) in 27 cases with no transition metal, which passed, and by 20 (24%) in 14 with one, which missed. Its 16 rates of abstraction are off threefold on average, which passed. Its 12 other rates are off twentyfold, and their changes between like cases by 106%, which missed. The worst are its only two of transition metals: Ti(NMe2)4 with NH3 is ten million times too slow, for no known reason, and Fe(CO)4 with H2, which changes spin, 20,000 times too fast. Its 20 activation energies are off by 7 kJ/mol (42%), which missed. In that order CCSD(T), which lacks that Ti case, is off by 6%, 16%, elevenfold, eightfold and 21%. Four more cases have no calculated rate. Nearly all the rates are of silanes and germanes, and none is of Mo, W, Ru, Rh or Ir, nor of an exchange between centres, a silylation, an addition to an oxo or a transfer of O.", "In 47 random cases with a rate, most of them small, a separate search from other random starts gave one over ten times higher in 1 (2%), by 300,000 times, and over ten times lower in 2.", "DFT refines only the potential's lowest saddle for a stage, unless that fails. "], "molecules": {"InF3": {"spin": "singlet", "reacting_bonds": ["In–F 1.92 Å, order 0.91"], "charges_e": ["In +0.99"], "dipole_D": 0.01, "symmetry_number": 6}, "SiH3": {"spin": "doublet", "dipole_D": 0.01, "symmetry_number": 3}, "InF2": {"spin": "doublet", "charges_e": ["In +0.71"], "dipole_D": 3.34, "symmetry_number": 2}, "SiH3F": {"spin": "singlet", "reacting_bonds": ["Si–F 1.61 Å, order 1.06"], "charges_e": ["Si +0.43"], "dipole_D": 1.32, "symmetry_number": 3}}, "reaction_enthalpy_at_298_K_kJ_mol": {"ωB97M-V": -206.1, "PW6B95-D3(BJ)": -208.4, "PBE0-D3(BJ)": -198.0, "r²SCAN-D4": -197.4, "CCSD(T)": -195.9, "range": "12.5 kJ/mol, 6% of their mean size", "signs": "agree"}, "of_which_zero_point_kJ_mol": 10.1, "reaction_entropy_at_298_K_J_mol_K": 3.6, "ωB97M-V_reaction_free_energy_at_1_bar_kJ_mol": {"100 °C": -207.5, "200 °C": -207.8, "300 °C": -207.9, "400 °C": -208.0}, "paths": [{"whole_spin": "doublet", "tries": 80, "path": "The lowest found. A lower one may exist.", "stages": [{"no_barrier": "On the potential the free reactants can fall together into the products' complex with no barrier. ωB97X-D3(BJ) single points at 18 places on that approach, from +1 to -251 kJ/mol over those molecules in their lowest spins, show none over 4 kJ/mol, though one between two of them wouldn't show, and that functional and basis tend to bind more than ωB97M-V does."}], "lowest_complexes_found": [{"what": "the products' complex", "enthalpy_over_the_free_reactants_at_298_K_kJ_mol": {"ωB97M-V": -246.3, "PW6B95-D3(BJ)": -244.0, "PBE0-D3(BJ)": -231.3, "r²SCAN-D4": -237.8, "range": "15.0 kJ/mol, 6% of their mean size", "signs": "agree"}, "entropy_at_298_K_J_mol_K": -128.3, "parting": ["In–F 2.39 Å, order 0.15"], "forming": ["Si–F 1.66 Å, order 0.86"], "charge_on_the_first_reactants_atoms_e": -0.24, "spin_on_them": 0.99}]}], "rates": {"no_saddle": "The methods enter only by the reaction's free energy, so their agreement says nothing of the rate's error.", "°C": [100, 200, 300, 400], "log10_rate_constant_cm3_per_molecule_and_s": {"hard spheres": [-9.4, -9.3, -9.3, -9.2]}, "ωB97M-V_log10_chance_per_collision": [0.0, 0.0, 0.0, 0.0], "ωB97M-V_limited_at_300_°C_by": "the reactants' meeting, so this is only a ceiling, and the need to line up can make the real rate far lower"}, "run_times": ["search over shapes, conformers and spins, with the learned potential OrbMol-v2, 4 runs (3 to 5 atoms): 12 to 21 s each on 4 vCPUs (AMD EPYC, Intel Xeon).", "ωB97X-D3(BJ) relaxations and vibrations, and single points in four functionals, in PySCF, 4 runs (3 to 5 atoms): 22 to 75 s each on 4 vCPUs (AMD EPYC).", "search for a reaction's path, with the learned potential OrbMol-v2 (8 atoms): 99 s on 16 vCPUs (Intel Xeon).", "ωB97X-D3(BJ) single points along a path, in PySCF (8 atoms): 311 s on 8 vCPUs (AMD EPYC).", "ωB97X-D3(BJ) relaxation of a complex, its vibrations, and single points in four functionals, in PySCF, 2 runs (8 atoms): 363 to 707 s each on 8 vCPUs (AMD EPYC).", "CCSD(T) in a triple-zeta basis, and MP2 in that and a quadruple-zeta one, in PySCF, 4 runs (3 to 5 atoms): 16 to 266 s each on 4 vCPUs (AMD EPYC)."]}